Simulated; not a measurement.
{"formula": "RaAcCuTe3", "space_group": "Cmcm", "property": "orbital make-up of the electronic states", "method": {"name": "r²SCAN+rVV10, with Löwdin's projections of the states", "program": "our DFT code", "known_error": "In our tests on 61 crystals, our DFT code and VASP agreed within 0.05 eV on a centre and 1 point on a share nine times in ten, but another choice of orbitals often changes a share by 10 to 60% of itself, and typically moves a centre by 0.1 eV, or by 0.3 for an early metal's d and 0.7 for a metal's p."}, "notes": ["Our DFT code projects the states on free atoms' orbitals, made orthogonal by Löwdin's method, and our own script averages over energy, so counts and shares are approximate.", "A shell's centre is the mean energy of the middle 80% of its filled states, over all its element's atoms, and its marks are the means around their 10% and 90% points. Its count includes its share of the bonds, so a formally empty shell has one too.", "Energies are from the valence-band top, and states are counted down to −12 eV, or −17 for Ac 6d, Te 5s and Te 5p. A shell may have gaps between its marks, so its centre is a mean and needn't be a level. Weight in a distant band can pull a mark far out, and the centre too.", "The shares of the highest filled and the lowest empty state are means over any states that are degenerate with them. Those within 0.3 eV can differ, since a flatter band nearby can outweigh that state.", "The rest of the states lies in shells that aren't named, such as most elements' outer s, or in no orbital, as between the atoms. Most metals' empty p shells aren't projected on, so their neighbours' counts and shares take in part of that weight.", "The empty d shell of Ra is projected on for the shares, and not for the counts.", "The d shells of Ra and Ac are wide enough to take in part of the neighbours' states, so their weight in the filled states can be too high.", "The f shell of Ac is empty in the free atom, so its count is mixed in from other states, and its weight in the filled states depends much on the projection.", "These states are calculated without spin–orbit coupling, which would split Te 5p.", "The remaining notes are on the crystal's structure and ground state.", "Nearly all the compounds of Ra from which the hull is built are copies of like elements' compounds, so a missing competing phase is likelier than usual.", "r²SCAN+rVV10 puts Cu's and Ag's filled d levels too high, so such a compound's gap is typically 0.6 to 1.1 eV too narrow, and can close.", "With spin–orbit coupling a gap in r²SCAN+rVV10 is usually too narrow, so it needn't be nearer the real one than the gap without."], "caution": "The crystal's structure or ground state is in some doubt; see the notes after the results.", "structure": {"cell": {"a": 4.648, "b": 15.04, "c": 12.288}, "sites": [["Ra", "4c", 0, 0.255, 0.25], ["Cu", "4c", 0, 0.5378, 0.25], ["Ac", "4a", 0, 0, 0], ["Te", "4c", 0, 0.935, 0.25], ["Te", "8f", 0, 0.3574, 0.5754]], "relaxed_in": "r²SCAN+rVV10", "starting_structure": "a guess, made by putting other elements into another crystal's structure, with its cell estimated from like compounds, by learned potentials and a fit to DFT's volumes"}, "values": {"filled_shells": {"Cu 3d": {"electrons_per_atom": 9.8, "centre_eV": -1.61, "lower_mark_eV": -2.5, "upper_mark_eV": -0.6}, "Ac 6d": {"electrons_per_atom": 2.0, "centre_eV": null, "lower_mark_eV": null, "upper_mark_eV": -0.8}, "Ac 5f": {"electrons_per_atom": 0.5, "centre_eV": -2.45, "lower_mark_eV": -9.5, "upper_mark_eV": -0.4}, "Te 5s": {"electrons_per_atom": 1.7, "centre_eV": -10.33, "lower_mark_eV": -11.6, "upper_mark_eV": -9.2}, "Te 5p": {"electrons_per_atom": 4.8, "centre_eV": -2.02, "lower_mark_eV": -3.5, "upper_mark_eV": -0.6}}, "shares_within_0.3_eV_of_the_valence_band_top_percent": {"Te 5p": 58, "Cu 3d": 30, "Ac 5f": 5, "Ac 6d": 3, "Ra 6d": 2, "the rest": 2}, "shares_within_0.3_eV_of_the_conduction_band_bottom_percent": {"Ac 6d": 53, "Ra 6d": 32, "Te 5p": 5, "Cu 3d": 3, "Ac 5f": 1, "the rest": 5}, "shares_of_the_highest_filled_state_percent": {"Te 5p": 65, "Cu 3d": 27, "Ac 5f": 6, "the rest": 1}, "shares_of_the_lowest_empty_state_percent": {"Ac 6d": 53, "Ra 6d": 34, "Cu 3d": 4, "Te 5p": 4, "the rest": 5}}, "ground_state": {"method": "r²SCAN+rVV10", "program": "our DFT code", "energy_above_hull_meV_per_atom": 26, "magnetic_order": "none"}, "notes_on_the_results": {"notes": ["Part of Ac 6d lies far down, among the s bands, which pull its lower mark down to −10.4 eV, and can pull its centre too, which comes out at −3.19 eV, so neither is given as a value.", "The remaining notes are on the crystal's structure and ground state.", "Another structure of this formula, one built by analogy with a form of BaLaCuTe₃, in space group Pnma, lies 24 meV per atom below the crystal."]}, "run_times": {"this_property": ["Our DFT code, r²SCAN+rVV10 single point with density of states, 2 runs (12 atoms, 108 k-points, 845-point k-mesh for the density of states): 94 to 96 s each on 16 vCPUs (Intel Xeon).", "Of these, the runs added for the analysis of the shells (methods run: r²SCAN+rVV10) used 25 vCPU-minutes.", "Of these, the runs added for the analysis of the band edges (methods run: r²SCAN+rVV10) used 26 vCPU-minutes.", "A calculation may also rest on runs that weren't added for it."]}}